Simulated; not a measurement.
{"material": "Fm-3m BaF₂(111) on P6₃/mmc MoS₂(0001)", "family": "junctions of semiconductors and insulators", "design": {"substrate": "MoS2", "film": "BaF2", "fit": 1}, "method": "One abrupt interface between two stoichiometric slabs in vacuum, at 0 K, with the film strained to the substrate. Indices are on the axes of each space group's standard setting. Each crystal was relaxed beforehand in r²SCAN+rVV10 in VASP. The learned potential PET-MAD ranked its faces and endings, and with D3 chose the arrangement, and but for magnetic metals and some other magnets set the film's thinning and inner displacements and each slab's far face, which DFT holds as they are. r²SCAN+rVV10 in our DFT code (PAW, 480 eV, dipole correction) relaxed up to 6 Å on each side of the interface, and the same atoms of each slab alone, for up to three pairs of endings. The values are those of the pair with the highest work of separation less the cost of its two cuts, which is the potential's less what the bare slabs gain in DFT. Band edges are those of the unstrained bulk crystals in HSE06, plus any spin–orbit shift from r²SCAN in VASP, lined up by the atoms' potentials in each slab's middle, and followed to the interface along any field there.", "check_against_measurements": {"summary": "The valence offsets were compared with published measurements on 103 pairs, whatever face was measured, and the conduction offsets on 40, many of them derived from measured gaps. They were 0.91 and 0.93 eV off (root mean square). Half of the valence offsets were within 0.38 eV, but 19 missed by over 1 eV, and the worst by 3.9 eV. Sorted afterwards, those with a face that is said to be made neutral by a partly filled plane, or with a warning of a field, did no better than predicting no change, and those with a gap of over 6 eV were about 1.2 eV off. The work and the dipole are unchecked. About a fifth of the library was added after this comparison: most of its magnets, ordered alloys and semimetals, every crystal of over 24 atoms, and those with Pr, Nd or a noble gas.", "properties": {"valence offset": {"bar": "missed, with a mean error in a change of 0.92 eV, against a bar of 0.35 and 1.76 for predicting no change", "least_change_taken_as_resolved": "0.95 eV"}, "conduction offset": {"bar": "missed, with a mean error in a change of 0.70 eV, against a bar of 0.35 and 1.42 for predicting no change", "least_change_taken_as_resolved": "0.95 eV"}}}, "known_limit": "Our DFT code often warns that a k-mesh, which is shifted off Γ, lacks the crystal's symmetry. For 107 bulk crystals with that warning, the HSE06 gaps were within 0.1 eV of VASP's. Its effect on the slabs is untested.", "warnings": ["Nothing tests how far the two crystals would react in time, or whether this interface could be grown. Other faces, endings or oxygen contents can give very different values."], "substrate": {"formula": "MoS2", "space_group": "P6_3/mmc", "lattice_lengths_A": [3.175, 3.175, 12.402], "face": "(0001)", "cells_in_the_ending": 1, "outer_planes_before_relaxing": "S, Mo at 1.6 Å", "on_the_relaxed_bare_face": "each element's outermost atom lies at a depth of 0.0 Å for S and 1.6 Å for Mo", "hse06_gap_eV": 1.45, "r2scan_rvv10_gap_without_spin_orbit_coupling_eV": 1.01, "spin_orbit_coupling_included": true, "bare_ionisation_energy_eV": 5.73, "bare_electron_affinity_eV": 4.29}, "film": {"formula": "BaF2", "space_group": "Fm-3m", "lattice_lengths_A": [6.155, 6.155, 6.155], "face": "(111)", "cells_in_the_ending": 1, "outer_planes_before_relaxing": "F, Ba at 0.9 Å, F at 1.8 Å", "on_the_relaxed_bare_face": "each element's outermost atom lies at a depth of 0.0 Å for F and 0.9 Å for Ba", "note": "The lattice lengths are the unstrained crystal's, and the bare levels the strained film's.", "hse06_gap_eV": 8.84, "r2scan_rvv10_gap_without_spin_orbit_coupling_eV": 7.31, "spin_orbit_coupling_included": true, "bare_ionisation_energy_eV": 9.3, "bare_electron_affinity_eV": 0.46}, "fit": "4 cells of BaF₂(111) on 7 of MoS₂(0001), with [1-10] along [5-4-10], in 61.1 Å² and 156 atoms; the film is strained by −3.5% and −3.5% in the plane and +3.2% along its normal", "values": {"valence_offset_eV": -3.43, "conduction_offset_eV": 3.96, "work_of_separation_J_per_m2": 0.27, "shortest_distance_across_A": 2.9, "interface_dipole_eV": 0.14, "alignment": "straddling (type I), with the lower conduction edge in MoS₂ and the higher valence edge in MoS₂"}, "standard_errors": {}, "definitions": {"valence_offset_eV": "The film's valence edge less the substrate's.", "conduction_offset_eV": "The film's conduction edge less the substrate's.", "work_of_separation_J_per_m2": "The energy to part the interface into two relaxed slabs, with the film still strained.", "shortest_distance_across_A": "The shortest distance between an atom of the substrate and one of the film.", "interface_dipole_eV": "How far joining raises the film's levels against the substrate's, from where a common vacuum level puts them."}, "search": ["the learned potential PET-MAD, with D3's dispersion, relaxed 32 placings, and has a work of separation of 0.29 J/m² for this one", "MoS₂ ends, before relaxing and in one cell of its face, in S, Mo at 1.6 Å", "BaF₂ ends, before relaxing and in one cell of its face, in F, Ba at 0.9 Å, F at 1.8 Å"], "other_endings": [], "bonding": "shortest distance across 2.90 Å (F–S, the film's atom first); contacts within 1.17 times their covalent radii and 0.7 Å of both atoms' shortest: none", "structure": {"cell_A": [[-1.587, 8.248, 0.0], [-6.35, -5.499, 0.0], [0.0, 0.0, 57.6]], "symbols": "S Mo S S Mo S S Mo S S Mo S S Mo S S Mo S S Mo S S Mo S S Mo S S Mo S S Mo S S Mo S S Mo S S Mo S S Mo S S Mo S S Mo S S Mo S S Mo S S Mo S S Mo S S Mo S S Mo S S Mo S S Mo S S Mo S S Mo S S Mo S F Ba F F Ba F F Ba F F Ba F F Ba F F Ba F F Ba F F Ba F F Ba F F Ba F F Ba F F Ba F F Ba F F Ba F F Ba F F Ba F F Ba F F Ba F F Ba F F Ba F F Ba F F Ba F F Ba F F Ba F", "substrate_atoms": 84, "positions_from_the_learned_potential_A": [[-3.18, -1.83, 6.51], [-4.76, -0.92, 8.06], [-3.18, -1.83, 9.62], [-4.76, -0.92, 12.67], [-3.17, -1.83, 14.22], [-4.76, -0.92, 15.78], [-3.17, -1.83, 18.87], [-4.76, -0.92, 20.42], [-3.17, -1.83, 21.98], [-4.76, -0.92, 24.98], [-3.17, -1.83, 26.54], [-4.76, -0.92, 28.08], [-4.76, 0.92, 6.51], [-6.35, 1.83, 8.06], [-4.76, 0.92, 9.62], [-6.35, 1.83, 12.67], [-4.76, 0.92, 14.22], [-6.35, 1.83, 15.78], [-4.76, 0.92, 18.87], [-6.35, 1.83, 20.42], [-4.76, 0.92, 21.98], [-6.35, 1.83, 25.0], [-4.76, 0.91, 26.54], [-6.35, 1.83, 28.11], [-1.59, 0.92, 6.51], [-3.18, 1.83, 8.06], [-1.59, 0.92, 9.62], [-3.17, 1.83, 12.67], [-1.59, 0.92, 14.22], [-3.17, 1.83, 15.78], [-1.59, 0.92, 18.87], [-3.17, 1.83, 20.42], [-1.59, 0.92, 21.98], [-3.17, 1.83, 25.0], [-1.58, 0.91, 26.55], [-3.18, 1.83, 28.1], [-3.18, 3.67, 6.51], [-4.76, 4.58, 8.06], [-3.18, 3.67, 9.62], [-4.76, 4.58, 12.67], [-3.17, 3.67, 14.22], [-4.76, 4.58, 15.78], [-3.17, 3.67, 18.87], [-4.76, 4.58, 20.42], [-3.17, 3.67, 21.98], [-4.76, 4.58, 25.0], [-3.17, 3.66, 26.55], [-4.75, 4.6, 28.1], [-6.35, 3.67, 6.51], [-6.35, -3.67, 8.06], [-6.35, 3.67, 9.62], [-6.35, -3.67, 12.67], [-6.35, 3.67, 14.22], [-6.35, -3.67, 15.78], [-6.35, 3.67, 18.87], [-6.35, -3.67, 20.42], [-6.35, 3.67, 21.98], [-6.34, -3.67, 24.99], [-6.34, 3.66, 26.55], [-6.34, -3.67, 28.1], [-6.35, -1.83, 6.51], [-1.59, 4.58, 8.06], [-6.35, -1.83, 9.62], [-1.59, 4.58, 12.67], [-6.35, -1.83, 14.22], [-1.59, 4.58, 15.78], [-6.35, -1.83, 18.87], [-1.59, 4.58, 20.42], [-6.35, -1.83, 21.98], [-1.59, 4.58, 25.0], [-6.34, -1.84, 26.54], [-1.58, 4.57, 28.1], [-1.59, 6.42, 6.51], [-1.59, -0.92, 8.06], [-1.59, 6.42, 9.62], [-1.59, -0.92, 12.67], [-1.59, 6.42, 14.22], [-1.59, -0.92, 15.78], [-1.59, 6.42, 18.87], [-1.59, -0.92, 20.42], [-1.59, 6.42, 21.98], [-1.58, -0.92, 24.99], [-1.58, 6.41, 26.56], [-1.59, -0.91, 28.11], [-3.06, -2.64, 51.09], [-2.27, 6.07, 50.16], [-2.27, -0.35, 49.17], [-2.27, 6.07, 47.48], [-2.27, -0.35, 46.5], [-3.06, -2.64, 45.52], [-2.27, -0.35, 43.79], [-3.06, -2.64, 42.82], [-2.27, 6.07, 41.85], [-3.06, -2.64, 40.12], [-2.27, 6.07, 39.15], [-2.27, -0.35, 38.18], [-2.27, 6.07, 36.45], [-2.27, -0.35, 35.47], [-3.06, -2.64, 34.49], [-2.26, -0.35, 32.79], [-4.65, 5.6, 31.8], [-2.27, 6.05, 30.89], [-3.86, 1.49, 51.09], [-1.48, 1.94, 50.16], [-3.06, 3.78, 49.17], [-1.48, 1.94, 47.48], [-3.06, 3.78, 46.5], [-3.86, 1.49, 45.52], [-3.06, 3.78, 43.79], [-3.86, 1.49, 42.82], [-1.48, 1.94, 41.85], [-3.86, 1.49, 40.12], [-1.48, 1.94, 39.15], [-3.06, 3.78, 38.18], [-1.48, 1.94, 36.45], [-3.06, 3.78, 35.48], [-3.86, 1.49, 34.5], [-3.06, 3.78, 32.82], [-3.86, 1.5, 31.82], [-1.49, 1.96, 30.89], [-6.24, -5.39, 51.09], [-5.44, 3.32, 50.16], [-5.44, -3.1, 49.17], [-5.44, 3.32, 47.48], [-5.45, -3.1, 46.5], [-6.24, -5.39, 45.52], [-5.44, -3.1, 43.79], [-6.24, -5.39, 42.82], [-5.44, 3.32, 41.85], [-6.24, -5.39, 40.12], [-5.44, 3.32, 39.15], [-5.44, -3.1, 38.18], [-5.44, 3.32, 36.45], [-5.45, -3.1, 35.46], [-6.24, -5.39, 34.48], [-5.45, -3.12, 32.79], [-6.25, -5.39, 31.76], [-5.44, 3.31, 30.9], [-7.03, -1.26, 51.09], [-4.65, -0.81, 50.16], [-6.24, 1.03, 49.17], [-4.65, -0.8, 47.48], [-6.24, 1.03, 46.5], [-7.03, -1.26, 45.52], [-6.24, 1.03, 43.79], [-7.03, -1.26, 42.82], [-4.65, -0.81, 41.85], [-7.03, -1.26, 40.12], [-4.65, -0.81, 39.15], [-6.24, 1.03, 38.18], [-4.65, -0.81, 36.45], [-6.24, 1.03, 35.46], [-7.03, -1.26, 34.5], [-6.25, 1.04, 32.79], [-7.04, -1.27, 31.81], [-4.64, -0.8, 31.01]], "relaxed_positions_A": [[-3.18, -1.83, 6.51], [-4.76, -0.92, 8.06], [-3.18, -1.83, 9.62], [-4.76, -0.92, 12.67], [-3.17, -1.83, 14.22], [-4.76, -0.92, 15.78], [-3.17, -1.83, 18.87], [-4.76, -0.92, 20.42], [-3.17, -1.83, 21.98], [-4.76, -0.92, 25.03], [-3.17, -1.83, 26.58], [-4.76, -0.92, 28.13], [-4.76, 0.92, 6.51], [-6.35, 1.83, 8.06], [-4.76, 0.92, 9.62], [-6.35, 1.83, 12.67], [-4.76, 0.92, 14.22], [-6.35, 1.83, 15.78], [-4.76, 0.92, 18.87], [-6.35, 1.83, 20.42], [-4.76, 0.92, 21.98], [-6.35, 1.83, 25.04], [-4.76, 0.91, 26.59], [-6.35, 1.83, 28.16], [-1.59, 0.92, 6.51], [-3.18, 1.83, 8.06], [-1.59, 0.92, 9.62], [-3.17, 1.83, 12.67], [-1.59, 0.92, 14.22], [-3.17, 1.83, 15.78], [-1.59, 0.92, 18.87], [-3.17, 1.83, 20.42], [-1.59, 0.92, 21.98], [-3.17, 1.83, 25.04], [-1.59, 0.92, 26.6], [-3.18, 1.83, 28.15], [-3.18, 3.67, 6.51], [-4.76, 4.58, 8.06], [-3.18, 3.67, 9.62], [-4.76, 4.58, 12.67], [-3.17, 3.67, 14.22], [-4.76, 4.58, 15.78], [-3.17, 3.67, 18.87], [-4.76, 4.58, 20.42], [-3.17, 3.67, 21.98], [-4.76, 4.58, 25.04], [-3.17, 3.67, 26.6], [-4.76, 4.59, 28.15], [-6.35, 3.67, 6.51], [-6.35, -3.67, 8.06], [-6.35, 3.67, 9.62], [-6.35, -3.67, 12.67], [-6.35, 3.67, 14.22], [-6.35, -3.67, 15.78], [-6.35, 3.67, 18.87], [-6.35, -3.67, 20.42], [-6.35, 3.67, 21.98], [-6.35, -3.67, 25.04], [-6.35, 3.66, 26.6], [-6.34, -3.67, 28.15], [-6.35, -1.83, 6.51], [-1.59, 4.58, 8.06], [-6.35, -1.83, 9.62], [-1.59, 4.58, 12.67], [-6.35, -1.83, 14.22], [-1.59, 4.58, 15.78], [-6.35, -1.83, 18.87], [-1.59, 4.58, 20.42], [-6.35, -1.83, 21.98], [-1.59, 4.58, 25.04], [-6.35, -1.84, 26.59], [-1.58, 4.58, 28.15], [-1.59, 6.42, 6.51], [-1.59, -0.92, 8.06], [-1.59, 6.42, 9.62], [-1.59, -0.92, 12.67], [-1.59, 6.42, 14.22], [-1.59, -0.92, 15.78], [-1.59, 6.42, 18.87], [-1.59, -0.92, 20.42], [-1.59, 6.42, 21.98], [-1.58, -0.91, 25.04], [-1.59, 6.41, 26.6], [-1.59, -0.91, 28.15], [-3.06, -2.64, 51.1], [-2.27, 6.06, 50.17], [-2.27, -0.35, 49.18], [-2.27, 6.07, 47.49], [-2.27, -0.35, 46.51], [-3.06, -2.64, 45.53], [-2.27, -0.35, 43.8], [-3.06, -2.64, 42.83], [-2.27, 6.07, 41.86], [-3.07, -2.64, 40.13], [-2.27, 6.07, 39.16], [-2.27, -0.35, 38.19], [-2.27, 6.07, 36.46], [-2.27, -0.35, 35.48], [-3.07, -2.64, 34.49], [-2.26, -0.35, 32.81], [-4.65, 5.6, 31.83], [-2.27, 6.06, 30.91], [-3.86, 1.49, 51.1], [-1.48, 1.94, 50.17], [-3.07, 3.77, 49.18], [-1.48, 1.94, 47.49], [-3.07, 3.78, 46.51], [-3.86, 1.49, 45.53], [-3.07, 3.78, 43.8], [-3.86, 1.48, 42.83], [-1.48, 1.94, 41.86], [-3.86, 1.48, 40.13], [-1.48, 1.94, 39.16], [-3.06, 3.78, 38.19], [-1.48, 1.94, 36.46], [-3.06, 3.78, 35.49], [-3.86, 1.49, 34.5], [-3.06, 3.78, 32.83], [-3.86, 1.49, 31.83], [-1.49, 1.95, 30.91], [-6.24, -5.39, 51.1], [-5.45, 3.32, 50.17], [-5.45, -3.1, 49.18], [-5.45, 3.32, 47.49], [-5.45, -3.1, 46.51], [-6.24, -5.39, 45.53], [-5.45, -3.1, 43.8], [-6.24, -5.39, 42.83], [-5.45, 3.32, 41.86], [-6.24, -5.39, 40.13], [-5.45, 3.32, 39.16], [-5.45, -3.1, 38.19], [-5.45, 3.32, 36.46], [-5.45, -3.1, 35.48], [-6.24, -5.39, 34.49], [-5.45, -3.11, 32.8], [-6.24, -5.39, 31.79], [-5.44, 3.31, 30.91], [-7.03, -1.26, 51.1], [-4.65, -0.81, 50.17], [-6.24, 1.03, 49.18], [-4.65, -0.81, 47.49], [-6.24, 1.03, 46.51], [-7.03, -1.26, 45.53], [-6.24, 1.03, 43.8], [-7.03, -1.26, 42.83], [-4.65, -0.81, 41.86], [-7.03, -1.26, 40.13], [-4.65, -0.81, 39.16], [-6.24, 1.03, 38.19], [-4.65, -0.81, 36.46], [-6.24, 1.03, 35.48], [-7.03, -1.27, 34.5], [-6.25, 1.04, 32.81], [-7.04, -1.27, 31.83], [-4.64, -0.8, 31.02]], "largest_force_eV_per_A": 0.061}, "notes_on_the_results": {"warnings": ["In the slab of BaF₂, the elements' potentials have shifted from the bulk's by amounts that differ by 0.32 eV, and their mean places its edges."]}, "run_times": ["structure search with the learned potential PET-MAD and D3 (156 atoms): 191 s on 16 vCPUs (AMD EPYC).", "r²SCAN+rVV10 potentials and edges of a bulk crystal in our DFT code, 2 runs (3 to 6 atoms): 5 to 10 s each on 16 vCPUs (AMD EPYC, Intel Xeon).", "HSE06 band edges of a bulk crystal in our DFT code, 2 runs (3 to 6 atoms): 6 s each on 16 vCPUs (AMD EPYC).", "r²SCAN+rVV10 relaxation of a slab in our DFT code, 3 runs (72 to 156 atoms): 24 to 276 s each on 16 vCPUs (AMD EPYC, Intel Xeon).", "r²SCAN+rVV10 single point of a slab in our DFT code, 3 runs (72 to 156 atoms): 45 to 321 s each on 16 vCPUs (AMD EPYC, Intel Xeon)."]}